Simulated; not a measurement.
{"series": "Ordered monolayers: R = butyl; bare MgO(100); 4.55 molecules per nm²", "what_changes": "the head", "about": "These values are gathered from the members' own records, and the series may have further members that aren't given here. A pair of members is compared in the methods that have both. The methods disagree on it if two put it in opposite orders, each by more than any stated margin, and it's otherwise too close to tell if one is within that margin. Signs are counted likewise. A percentage is null where the mean size is within the margin. Agreement between methods doesn't show that they're right.", "quantities": [{"quantity": "the energy of the equation, per molecule, in eV", "methods_and_checks": ["Plane-wave PAW DFT in VASP 6.6.1, at 0 K with no vibrations. rev-vdW-DF2 relaxed the structures, and r²SCAN+rVV10, optB88-vdW and BEEF-vdW are single points on those. These calculations missed our marks against measured monolayers, as their changes of work function are off by 69 to 87%, mostly too negative, and their energies are unchecked. A second, harder search of 55 random layers found a packing over 0.1 eV lower for 3 of them, by up to 0.3 eV (16%). It moved their changes of work function, which depend strongly on the packing, by about 0.14 eV (12%) on average, and by up to 1.6 eV."], "members": [{"member": "R–COOH → RCOO* + H*", "rev-vdW-DF2": -1.72, "r²SCAN+rVV10": -1.95, "optB88-vdW": -1.99, "BEEF-vdW": -1.48}, {"member": "R–NH₂ → RNH₂*", "rev-vdW-DF2": -0.87, "r²SCAN+rVV10": -0.95, "optB88-vdW": -1.07, "BEEF-vdW": -0.65}, {"member": "R–OH → RO* + H*", "note": "Protons moved as it relaxed. In each cell the molecules have given 1 to the face, where by the equation they give 2. The values are of the relaxed structure.", "rev-vdW-DF2": -1.03, "r²SCAN+rVV10": -1.13, "optB88-vdW": -1.22, "BEEF-vdW": -0.79}, {"member": "R–PO(OH)₂ → RPO₃H* + H*", "note": "Protons moved as it relaxed. In each cell the molecules have given 3 to the face, where by the equation they give 2. The values are of the relaxed structure. The molecules have pulled 1 Mg a cell out of the face, so they may go on to etch it.", "rev-vdW-DF2": -2.81, "r²SCAN+rVV10": -3.1, "optB88-vdW": -3.12, "BEEF-vdW": -2.38}, {"member": "R–SH → RS* + H*", "note": "Protons moved as it relaxed. In each cell the molecules have given 1 to the face, where by the equation they give 2. The values are of the relaxed structure.", "rev-vdW-DF2": -0.81, "r²SCAN+rVV10": -0.91, "optB88-vdW": -0.99, "BEEF-vdW": -0.56}, {"member": "R–SO₃H → RSO₃* + H*", "rev-vdW-DF2": -2.17, "r²SCAN+rVV10": -2.47, "optB88-vdW": -2.48, "BEEF-vdW": -1.82}], "agreement": {"margin": 0.1, "all methods": {"on_each_member's_sign": {"agree": 6, "disagree": 0}, "on_each_pair's_order": {"agree": 14, "disagree": 0, "too_close_to_tell": 1}}, "r²SCAN+rVV10 against rev-vdW-DF2": {"on_each_member's_sign": {"agree": 6, "disagree": 0}, "on_each_pair's_order": {"agree": 14, "disagree": 0, "too_close_to_tell": 1}, "mean_difference": -0.183, "mean_absolute_difference_as_percent_of_the_mean_size": 11.7, "mean_absolute_difference_in_changes_between_members_as_percent_of_their_mean_size": 12.3}, "optB88-vdW against rev-vdW-DF2": {"on_each_member's_sign": {"agree": 6, "disagree": 0}, "on_each_pair's_order": {"agree": 14, "disagree": 0, "too_close_to_tell": 1}, "mean_difference": -0.243, "mean_absolute_difference_as_percent_of_the_mean_size": 15.5, "mean_absolute_difference_in_changes_between_members_as_percent_of_their_mean_size": 7.4}, "BEEF-vdW against rev-vdW-DF2": {"on_each_member's_sign": {"agree": 6, "disagree": 0}, "on_each_pair's_order": {"agree": 14, "disagree": 0, "too_close_to_tell": 1}, "mean_difference": 0.288, "mean_absolute_difference_as_percent_of_the_mean_size": 18.4, "mean_absolute_difference_in_changes_between_members_as_percent_of_their_mean_size": 9.5}}}, {"quantity": "the change of work function, in eV", "methods_and_checks": ["Plane-wave PAW DFT in VASP 6.6.1, at 0 K with no vibrations. rev-vdW-DF2 relaxed the structures, and r²SCAN+rVV10, optB88-vdW and BEEF-vdW are single points on those. These calculations missed our marks against measured monolayers, as their changes of work function are off by 69 to 87%, mostly too negative, and their energies are unchecked. A second, harder search of 55 random layers found a packing over 0.1 eV lower for 3 of them, by up to 0.3 eV (16%). It moved their changes of work function, which depend strongly on the packing, by about 0.14 eV (12%) on average, and by up to 1.6 eV."], "members": [{"member": "R–COOH → RCOO* + H*", "rev-vdW-DF2": 0.79, "r²SCAN+rVV10": 0.89, "optB88-vdW": 0.8, "BEEF-vdW": 0.92}, {"member": "R–NH₂ → RNH₂*", "rev-vdW-DF2": -1.53, "r²SCAN+rVV10": -1.54, "optB88-vdW": -1.55, "BEEF-vdW": -1.52}, {"member": "R–OH → RO* + H*", "note": "Protons moved as it relaxed. In each cell the molecules have given 1 to the face, where by the equation they give 2. The values are of the relaxed structure.", "rev-vdW-DF2": 0.04, "r²SCAN+rVV10": 0.1, "optB88-vdW": 0.04, "BEEF-vdW": 0.11}, {"member": "R–PO(OH)₂ → RPO₃H* + H*", "note": "Protons moved as it relaxed. In each cell the molecules have given 3 to the face, where by the equation they give 2. The values are of the relaxed structure. The molecules have pulled 1 Mg a cell out of the face, so they may go on to etch it.", "rev-vdW-DF2": -0.68, "r²SCAN+rVV10": -0.59, "optB88-vdW": -0.68, "BEEF-vdW": -0.58}, {"member": "R–SH → RS* + H*", "note": "Protons moved as it relaxed. In each cell the molecules have given 1 to the face, where by the equation they give 2. The values are of the relaxed structure.", "rev-vdW-DF2": 0.63, "r²SCAN+rVV10": 0.68, "optB88-vdW": 0.65, "BEEF-vdW": 0.71}, {"member": "R–SO₃H → RSO₃* + H*", "rev-vdW-DF2": 1.32, "r²SCAN+rVV10": 1.47, "optB88-vdW": 1.34, "BEEF-vdW": 1.46}], "agreement": {"margin": 0.3, "all methods": {"on_each_member's_sign": {"agree": 5, "disagree": 0, "too_close_to_tell": 1}, "on_each_pair's_order": {"agree": 14, "disagree": 0, "too_close_to_tell": 1}}, "r²SCAN+rVV10 against rev-vdW-DF2": {"on_each_member's_sign": {"agree": 5, "disagree": 0, "too_close_to_tell": 1}, "on_each_pair's_order": {"agree": 14, "disagree": 0, "too_close_to_tell": 1}, "mean_difference": 0.0733, "mean_absolute_difference_as_percent_of_the_mean_size": 9.2, "mean_absolute_difference_in_changes_between_members_as_percent_of_their_mean_size": 5.1}, "optB88-vdW against rev-vdW-DF2": {"on_each_member's_sign": {"agree": 5, "disagree": 0, "too_close_to_tell": 1}, "on_each_pair's_order": {"agree": 14, "disagree": 0, "too_close_to_tell": 1}, "mean_difference": 0.005, "mean_absolute_difference_as_percent_of_the_mean_size": 1.4, "mean_absolute_difference_in_changes_between_members_as_percent_of_their_mean_size": 1.4}, "BEEF-vdW against rev-vdW-DF2": {"on_each_member's_sign": {"agree": 5, "disagree": 0, "too_close_to_tell": 1}, "on_each_pair's_order": {"agree": 14, "disagree": 0, "too_close_to_tell": 1}, "mean_difference": 0.0883, "mean_absolute_difference_as_percent_of_the_mean_size": 10.6, "mean_absolute_difference_in_changes_between_members_as_percent_of_their_mean_size": 4.4}}}]}